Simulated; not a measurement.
{"subject": "a clean grain boundary", "material": "WC (WC type)", "boundary": "(31-43) twin boundary", "method": "Plane-wave PAW DFT in our DFT code, at 0 K, without vibrations or spin–orbit coupling. The cell is a periodic bicrystal of 84 atoms, with two equivalent boundaries about 12 Å apart. r²SCAN relaxed its atoms (to 0.01 eV/Å, from a shaken start in place of the program's test for saddles) and its third vector, with the other two held at r²SCAN's bulk lattice. The boundary's energy is the bicrystal's excess over the perfect crystal, on the same k-points in the plane. The work of separation is the energy to part one boundary into two faces in the same repeat, so it has no plastic work and no larger reconstruction. The faces are as the cut leaves them, and may keep part of the boundary. r²SCAN relaxed the faces on a coarser mesh, and their energy is on the bicrystal's. The values in PBEsol and RPBE are single points on r²SCAN's structures, scaled evenly to each method's own bulk volume. The bicrystal's mesh has 88 k-points, a Gaussian smearing of 0.15 eV is extrapolated to none, and the smooth cutoff's middle is 450 eV in r²SCAN, 450 eV in PBEsol and 450 eV in RPBE. The search for lower electronic states was on for these energies.", "search": "Potentials only proposed the structures. 1,465 trials, many with annealing, varied the grains' slide and the boundary's number of atoms, in repeats of up to 2 coincidence cells, at the crystal's own composition. Most ran on the learned potential NEP89, and the learned potential PET-MAD ranked the best. The first two searches, which were independent, ended on the same energy. r²SCAN relaxed 4 candidates, and this is the lowest that ended soundly, or the simplest within 0.003 J/m² plus 0.7% of it. The cut is the weakest that the potential found among 77 flat and wavy ones.", "lab_check": "Our energies of conducting compounds' boundaries have no lab check, as we found no usable measurement.", "our_tests": "These are of samples from all our crystals. Of 62 boundaries searched again, about three times as long and from other seeds, 4 fell by 3 to 5% in energy and no other by over 1%. In 30, grains 1.7 times as thick changed the energy by 1.3% on average (at most 6.5%), and the excess volume by 0.03 Å (10% of its mean). Relaxing 13 again, with no symmetry and the program's own tolerances and test for saddles, left 12 within 0.5%, while one grain of the other transformed. On six, VASP's r²SCAN was within 3% of our DFT code's in the work of separation, and in the energy within 4%, or 0.003 J/m² for a twin of 0.02.", "doubts": ["Its work of separation is an upper bound, as a larger repeat or a further search may find a weaker cut."], "geometry": {"relation": "The upper grain is the lower one turned by 180° about the boundary's normal.", "disorientation_deg": 77, "lower_grain's_directions": {"x": "[2-1-1-3]"}, "r²SCAN_lattice_constants_A": [2.913, 2.913, 2.836], "in_series": ["twins by 180° about the boundary's normal"]}, "boundary_energy_J_m2": {"r²SCAN": 3.617, "PBEsol": 3.606, "RPBE": 3.313}, "work_of_separation_J_m2": {"r²SCAN": 5.02, "PBEsol": 5.38, "RPBE": 4.27}, "agreement": "The methods agree on the sign of the boundary's energy, and span 8% of r²SCAN's value. The methods agree on the sign of the work of separation, and span 22% of r²SCAN's value.", "r²SCAN_plain_faces": {"about": "r²SCAN relaxed the perfect crystal's slab, 14 Å thick or more and in its smallest repeat, at the flat cut on this plane that the potential found weakest. Where the grains' planes differ, it's the mean of their two slabs. The work to those faces is the work of that cleaving less the boundary's energy.", "work_of_cleaving_the_perfect_crystal_J_m2": 8.62, "work_of_separation_to_those_faces_J_m2": 5.01}, "r²SCAN_form": {"about": "A bond joins unlike atoms within 2.75 Å, so any between like atoms go uncounted. An atom is disturbed if its nearest shells, of twelve or more atoms, lie, as a root mean square, over a tenth of the shortest bond from their places in either grain. A hole's radius is the distance from its middle to the nearest nucleus. Counts are for one boundary.", "excess_volume_A3_per_A2": 0.24, "repeat_in_coincidence_cells": 1, "repeat's_area_A2": 37.0, "the_boundary's_plane_is": "no mirror or glide plane", "disturbed_atoms_per_nm2": 43.2, "net_bonds_missing_per_nm2": 13.5, "bonds_cut_in_separation_per_nm2": 16.2, "shortest_distances_A": {"bicrystal": {"C–C": 1.47, "C–W": 2.12, "W–W": 2.57}, "bulk": {"C–C": 2.84, "C–W": 2.2, "W–W": 2.84}}, "roomiest_hole's_radius_A": {"bicrystal": 2.01, "bulk": 1.82}}, "r²SCAN_sites": {"about": "The 12 most disturbed of the boundary's unlike sites, and then the bulk's.", "columns": ["element", "height_over_the_boundary_A", "in_each_repeat", "bonds", "shortest_bond_A", "mean_bond_A", "voronoi_volume_A3", "bader_charge_e"], "rows": [["C", -0.16, 1, 4, 2.13, 2.23, 10.9, -0.97], ["W", -0.5, 1, 5, 2.15, 2.24, 11.8, 1.15], ["W", 0.45, 1, 5, 2.16, 2.23, 11.2, 0.98], ["W", -1.11, 1, 5, 2.15, 2.2, 11.3, 1.22], ["C", 1.56, 1, 6, 2.15, 2.22, 11.0, -1.48], ["C", 0.96, 1, 4, 2.15, 2.21, 10.4, -0.97], ["C", -1.01, 1, 6, 2.15, 2.21, 10.6, -1.44], ["W", 1.52, 1, 6, 2.13, 2.19, 10.6, 1.46], ["W", -1.47, 1, 6, 2.19, 2.24, 11.1, 1.52], ["C", 0.42, 1, 6, 2.12, 2.23, 10.6, -1.48], ["C", -1.58, 1, 6, 2.14, 2.2, 10.1, -1.42], ["W", 2.09, 1, 5, 2.15, 2.2, 11.8, 1.32], ["W", "bulk", null, 6, 2.2, 2.2, 10.4, 1.49], ["C", "bulk", null, 6, 2.2, 2.2, 10.4, -1.49]]}, "r²SCAN_other_forms": [{"repeat_in_coincidence_cells": 2, "boundary_energy_J_m2": 4.123, "excess_volume_A3_per_A2": 0.26}, {"repeat_in_coincidence_cells": 1, "boundary_energy_J_m2": 4.381, "excess_volume_A3_per_A2": 0.37}], "r²SCAN_structure": {"about": "The relaxed bicrystal, in Cartesian Å. One boundary lies at z = 12.05, and the other at about 0.", "cell": [[4.065, 0.0, 0.0], [-1.152, 9.114, 0.0], [0.0, 0.0, 24.106]], "atoms": ["C 1.93 8.35 0.42", "W 0.84 6.41 0.45", "W -0.17 8.98 0.90", "C 1.87 1.83 0.96", "W -0.09 2.58 1.52", "C 0.81 4.55 1.56", "W 2.92 5.27 2.09", "C -0.13 7.23 2.19", "W 1.90 7.91 2.63", "C 0.02 0.74 2.67", "W 2.02 1.45 3.14", "C 2.99 3.43 3.27", "W 0.95 4.11 3.72", "C 1.94 6.08 3.84", "W -0.09 6.78 4.32", "C 0.92 8.74 4.39", "W 0.03 0.31 4.86", "C 1.02 2.28 4.94", "W 3.05 2.97 5.42", "C -0.03 4.94 5.51", "W 2.00 5.64 5.99", "C 3.00 7.61 6.10", "W 0.96 8.30 6.56", "C 3.11 1.14 6.63", "W 1.07 1.83 7.09", "C 2.06 3.81 7.19", "W 0.03 4.52 7.66", "C 1.02 6.48 7.78", "W 3.05 7.18 8.27", "C 1.12 0.01 8.35", "W 3.16 0.69 8.80", "C 0.08 2.67 8.84", "W 2.10 3.37 9.31", "C 3.11 5.35 9.45", "W 1.09 6.03 9.97", "C 2.07 8.03 10.03", "C 2.14 1.57 10.47", "W 0.05 8.68 10.58", "W 0.10 2.20 10.94", "C 1.09 4.15 11.04", "W 3.17 4.90 11.55", "C 0.21 6.84 11.89", "C 0.99 0.77 12.48", "W 2.07 2.70 12.50", "W 3.09 0.13 12.95", "C 1.05 7.28 13.01", "W 3.00 6.54 13.57", "C 2.10 4.57 13.61", "W -0.01 3.85 14.14", "C 3.05 1.88 14.24", "W 1.01 1.20 14.68", "C 2.89 8.38 14.73", "W 0.89 7.67 15.19", "C -0.08 5.68 15.32", "W 1.97 5.00 15.78", "C 0.98 3.03 15.90", "W 3.00 2.33 16.38", "C 2.00 0.38 16.45", "W 2.88 8.80 16.91", "C 1.89 6.84 16.99", "W -0.13 6.14 17.47", "C 2.94 4.18 17.57", "W 0.91 3.47 18.05", "C -0.08 1.51 18.15", "W 1.95 0.82 18.61", "C -0.19 7.98 18.69", "W 1.84 7.28 19.15", "C 0.85 5.30 19.24", "W 2.89 4.60 19.71", "C 1.89 2.64 19.84", "W -0.13 1.93 20.32", "C 1.79 9.11 20.40", "W -0.25 8.43 20.85", "C 2.84 6.44 20.89", "W 0.81 5.74 21.36", "C -0.20 3.76 21.50", "W 1.82 3.09 22.02", "C 0.84 1.08 22.09", "C 0.77 7.54 22.52", "W 2.86 0.43 22.64", "W 2.81 6.91 22.99", "C 1.83 4.96 23.09", "W -0.25 4.22 23.60", "C 2.70 2.27 23.94"]}, "run_times": ["search for the boundary's low forms, on the learned potential NEP89 (in LAMMPS) and the learned potential PET-MAD, 2 runs: 875 to 961 s each on 16 vCPUs (AMD EPYC, Intel Xeon).", "r²SCAN relaxation of the bulk, in our DFT code (2 atoms): 23 s on 16 vCPUs (AMD EPYC).", "r²SCAN relaxation of one form of the boundary, with single points of it and of the perfect crystal, in our DFT code, 3 runs (46 to 88 atoms): 245 to 639 s each on 16 vCPUs (AMD EPYC, Intel Xeon).", "r²SCAN relaxation of one form of the boundary, with single points of it and of the perfect crystal, in our DFT code (176 atoms): 781 s on 32 vCPUs (Intel Xeon).", "r²SCAN single points of the bicrystal and the perfect crystal, in our DFT code (84 atoms): 1,092 s on 16 vCPUs (Intel Xeon).", "search for the weakest cut, on the learned potential PET-MAD (84 atoms): 62 s on 16 vCPUs (Intel Xeon).", "r²SCAN relaxation and single point of the cleaved cell, in our DFT code (84 atoms): 1,511 s on 16 vCPUs (Intel Xeon).", "PBEsol relaxation of the bulk, in our DFT code (2 atoms): 26 s on 16 vCPUs (AMD EPYC).", "PBEsol single points of the bicrystal and the perfect crystal, in our DFT code (84 atoms): 27 s on one H100.", "PBEsol single point of the cleaved cell, in our DFT code (84 atoms): 20 s on one H100.", "RPBE relaxation of the bulk, in our DFT code (2 atoms): 22 s on 16 vCPUs (AMD EPYC).", "RPBE single points of the bicrystal and the perfect crystal, in our DFT code (84 atoms): 25 s on one H100.", "RPBE single point of the cleaved cell, in our DFT code (84 atoms): 21 s on one H100.", "r²SCAN single points of the bicrystal and the perfect crystal, in our DFT code, 2 runs (88 to 176 atoms): 52 to 72 s each on one H100.", "search for the perfect crystal's weakest flat cut, on the learned potential PET-MAD (50 atoms): 42 s on 8 vCPUs (AMD EPYC).", "r²SCAN relaxation and single point of the cleaved cell, in our DFT code (50 atoms): 36 s on one H100."]}